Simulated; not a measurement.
{"material": "P31c Si₃N₄(10-10) on P-3m1 CaZn₂As₂(10-11)", "family": "junctions of semiconductors and insulators", "design": {"substrate": "CaZn2As2", "film": "Si3N4 P31c", "fit": 1}, "method": "One abrupt interface between two stoichiometric slabs in vacuum, at 0 K, with the film strained to the substrate. Indices are on the axes of each space group's standard setting. Each crystal was relaxed beforehand in r²SCAN+rVV10 in VASP. The learned potential PET-MAD ranked its faces and endings, and with D3 chose the arrangement, and but for magnetic metals and some other magnets set the film's thinning and inner displacements and each slab's far face, which DFT holds as they are. r²SCAN+rVV10 in our DFT code (PAW, 480 eV, dipole correction) relaxed up to 6 Å on each side of the interface, and the same atoms of each slab alone, for up to three pairs of endings. The values are those of the pair with the highest work of separation less the cost of its two cuts, which is the potential's less what the bare slabs gain in DFT. Band edges are those of the unstrained bulk crystals in HSE06, plus any spin–orbit shift from r²SCAN in VASP, lined up by the atoms' potentials in each slab's middle, and followed to the interface along any field there.", "check_against_measurements": {"summary": "The valence offsets were compared with published measurements on 103 pairs, whatever face was measured, and the conduction offsets on 40, many of them derived from measured gaps. They were 0.91 and 0.93 eV off (root mean square). Half of the valence offsets were within 0.38 eV, but 19 missed by over 1 eV, and the worst by 3.9 eV. Sorted afterwards, those with a face that is said to be made neutral by a partly filled plane, or with a warning of a field, did no better than predicting no change, and those with a gap of over 6 eV were about 1.2 eV off. The work and the dipole are unchecked. About a fifth of the library was added after this comparison: most of its magnets, ordered alloys and semimetals, every crystal of over 24 atoms, and those with Pr, Nd or a noble gas.", "properties": {"valence offset": {"bar": "missed, with a mean error in a change of 0.92 eV, against a bar of 0.35 and 1.76 for predicting no change", "least_change_taken_as_resolved": "0.95 eV"}, "conduction offset": {"bar": "missed, with a mean error in a change of 0.70 eV, against a bar of 0.35 and 1.42 for predicting no change", "least_change_taken_as_resolved": "0.95 eV"}}}, "warnings": ["Only those faces of Si₃N₄ that have small cells were tried, so it may have one of lower energy.", "Nothing tests how far the two crystals would react in time, or whether this interface could be grown. Other faces, endings or oxygen contents can give very different values."], "caution": "Some of these results are doubtful; see the notes after them.", "substrate": {"formula": "CaZn2As2", "space_group": "P-3m1", "lattice_lengths_A": [4.134, 4.134, 6.963], "face": "(10-11)", "cells_in_the_ending": 1, "outer_planes_before_relaxing": "Zn, CaAs at 0.8 Å, As at 1.2 Å, Zn at 1.9 Å", "on_the_relaxed_bare_face": "each element's outermost atom lies at a depth of 0.0 Å for Zn, 0.1 Å for As and 0.4 Å for Ca", "hse06_gap_eV": 1.21, "r2scan_rvv10_gap_without_spin_orbit_coupling_eV": 0.89, "spin_orbit_coupling_included": true, "bare_ionisation_energy_eV": 4.0, "bare_electron_affinity_eV": 2.78}, "film": {"formula": "Si3N4", "space_group": "P31c", "lattice_lengths_A": [7.744, 7.744, 5.614], "face": "(10-10)", "cells_in_the_ending": 1, "outer_planes_before_relaxing": "Si, SiN at 0.7 Å, N₄ at 1.2 Å, Si at 1.7 Å (the cut goes through a plane of Si₂, and leaves it partly filled, with Si)", "on_the_relaxed_bare_face": "each element's outermost atom lies at a depth of 0.0 Å for Si and 0.2 Å for N", "note": "The lattice lengths are the unstrained crystal's, and the bare levels the strained film's.", "hse06_gap_eV": 6.14, "r2scan_rvv10_gap_without_spin_orbit_coupling_eV": 5.31, "spin_orbit_coupling_included": false, "bare_ionisation_energy_eV": 6.59, "bare_electron_affinity_eV": 0.44}, "fit": "3 cells of Si₃N₄(10-10) on 4 of CaZn₂As₂(10-11), with [1-213] along [01-1-1], in 129.5 Å² and 392 atoms; the film is strained by +4.4% and −4.9% in the plane and +0.6% along its normal", "values": {"valence_offset_eV": -2.79, "conduction_offset_eV": 2.14, "work_of_separation_J_per_m2": 1.54, "shortest_distance_across_A": 2.28, "interface_dipole_eV": -0.2, "alignment": "straddling (type I), with the lower conduction edge in CaZn₂As₂ and the higher valence edge in CaZn₂As₂"}, "standard_errors": {}, "definitions": {"valence_offset_eV": "The film's valence edge less the substrate's.", "conduction_offset_eV": "The film's conduction edge less the substrate's.", "work_of_separation_J_per_m2": "The energy to part the interface into two relaxed slabs, with the film still strained.", "shortest_distance_across_A": "The shortest distance between an atom of the substrate and one of the film.", "interface_dipole_eV": "How far joining raises the film's levels against the substrate's, from where a common vacuum level puts them."}, "search": ["the learned potential PET-MAD, with D3's dispersion, relaxed 32 placings of 2 pairs of endings, and has a work of separation of 1.65 J/m² for this one", "CaZn₂As₂ ends, before relaxing and in one cell of its face, in Zn, CaAs at 0.8 Å, As at 1.2 Å, Zn at 1.9 Å", "Si₃N₄ ends, before relaxing and in one cell of its face, in Si, SiN at 0.7 Å, N₄ at 1.2 Å, Si at 1.7 Å (the cut goes through a plane of Si₂, and leaves it partly filled, with Si)"], "other_endings": ["in the same DFT with Si₃N₄ ending in N₂, Si₂N at 0.5 Å, Si at 1.1 Å, Si at 1.7 Å (the cut goes through a plane of N₄, and leaves it partly filled, with N₂), which ranks 0.95 J/m² behind: valence offset −2.10 eV, conduction offset +2.83 eV, dipole +2.32 eV and work of separation 0.69 J/m², with a bare ionisation energy of 8.42 eV for Si₃N₄ and N–Zn nearest across (its joined cell's furthest atom, of N, moved 1.22 Å; less sure, for a field in a slab, a rearranged joined cell and a rearranged bare slab)"], "bonding": "shortest distance across 2.28 Å (N–Ca, the film's atom first); contacts within 1.17 times their covalent radii and 0.7 Å of both atoms' shortest: N–Ca 7.0 per nm² at 2.28–2.77 Å, Si–As 1.5 per nm² at 2.34–2.35 Å, Si–Zn 0.8 per nm² at 2.40 Å, Si–Ca 0.8 per nm² at 3.22 Å", "structure": {"cell_A": [[-6.2, 7.829, 0.0], [-10.334, -7.829, 0.0], [0.0, 0.0, 56.0]], "symbols": "Zn As Ca As Zn Zn As Ca As Zn Zn As Ca As Zn Zn As Ca As Zn Zn As Ca As Zn Zn As Ca As Zn Zn As Ca As Zn Zn As Ca As Zn Zn As Ca As Zn Zn As Ca As Zn Zn As Ca As Zn Zn As Ca As Zn Zn As Ca As Zn Zn As Ca As Zn Zn As Ca As Zn Zn As Ca As Zn Zn As Ca As Zn Zn As Ca As Zn Zn As Ca As Zn Zn As Ca As Zn Zn As Ca As Zn Zn As Ca As Zn Zn As Ca As Zn Zn As Ca As Zn Zn As Ca As Zn Zn As Ca As Zn Zn As Ca As Zn Zn As Ca As Zn Si Si N N N N N Si Si Si Si N N N N N N Si Si Si Si N N N N N Si Si Si Si N N N N N Si Si Si Si N N N N N N Si Si Si Si N N N N N Si Si Si Si N N N N N Si Si Si Si N N N N N N Si Si Si Si N N N N N Si Si Si Si N N N N N Si Si Si Si N N N N N N Si Si Si Si N N N N N Si Si Si Si N N N N N Si Si Si Si N N N N N N Si Si Si Si N N N N N Si Si Si Si N N N N N Si Si Si Si N N N N N N Si Si Si Si N N N N N Si Si Si Si N N N N N Si Si Si Si N N N N N N Si Si Si Si N N N N N Si Si Si Si N N N N N Si Si Si Si N N N N N N Si Si Si Si N N N N N Si Si Si Si N N N N N Si Si Si Si N N N N N N Si Si Si Si N N N N N Si Si", "substrate_atoms": 140, "positions_from_the_learned_potential_A": [[-12.4, 2.44, 7.36], [-10.34, 3.7, 7.48], [-6.21, -2.01, 7.8], [-12.41, 0.1, 7.93], [-10.34, 1.23, 8.83], [-10.33, 4.06, 9.98], [-6.2, -2.52, 10.71], [-4.14, -0.36, 10.95], [-10.34, 1.79, 11.23], [-12.4, 3.03, 11.9], [-6.2, -2.1, 13.19], [-4.13, -0.87, 13.9], [-10.33, 1.28, 14.13], [-6.2, -4.4, 14.37], [-10.33, 4.66, 15.08], [-4.13, -0.46, 16.37], [-10.33, 0.77, 17.08], [-12.4, 2.92, 17.32], [-4.13, -2.76, 17.56], [-6.2, -1.53, 18.26], [-10.33, 1.18, 19.56], [-12.4, 2.41, 20.26], [-10.33, 4.56, 20.5], [-6.2, -1.13, 20.74], [-12.4, 0.11, 21.45], [-12.4, 2.81, 22.74], [-10.33, 4.05, 23.38], [-6.21, -1.61, 23.74], [-12.4, 0.54, 24.02], [-10.28, 1.75, 24.46], [-10.29, 4.62, 25.75], [-6.19, -2.33, 26.63], [-12.22, -0.44, 28.14], [-10.12, 1.91, 27.08], [-12.27, 3.15, 27.28], [-8.27, 2.44, 7.36], [-6.21, 3.7, 7.48], [-8.28, 5.82, 7.8], [-8.28, 0.1, 7.93], [-6.21, 1.23, 8.83], [-6.2, 4.06, 9.98], [-8.27, 5.31, 10.71], [-6.2, 7.47, 10.95], [-6.2, 1.79, 11.23], [-8.27, 3.03, 11.9], [-8.27, 5.73, 13.19], [-6.2, 6.96, 13.9], [-6.2, 1.28, 14.13], [-8.27, 3.43, 14.37], [-6.2, 4.66, 15.08], [-6.2, 7.37, 16.37], [-6.2, 0.77, 17.08], [-8.27, 2.92, 17.32], [-6.2, 5.07, 17.56], [-2.07, -1.53, 18.26], [-6.2, 1.18, 19.56], [-8.27, 2.41, 20.26], [-6.2, 4.56, 20.5], [-2.07, -1.13, 20.74], [-8.27, 0.11, 21.45], [-8.27, 2.81, 22.74], [-6.2, 4.04, 23.44], [-2.09, -1.58, 23.71], [-8.25, 0.5, 23.92], [-6.16, 1.68, 24.6], [-6.18, 4.96, 25.71], [-8.3, 5.6, 26.73], [-7.93, -0.58, 28.32], [-6.14, 1.67, 27.03], [-7.93, 3.23, 27.04], [-4.14, 2.44, 7.36], [-12.41, -4.12, 7.48], [-14.48, -2.01, 7.8], [-4.14, 0.1, 7.93], [-2.07, 1.23, 8.83], [-12.4, -3.77, 9.98], [-14.47, -2.52, 10.71], [-12.4, -0.36, 10.95], [-2.07, 1.79, 11.23], [-4.13, 3.03, 11.9], [-14.47, -2.1, 13.19], [-12.4, -0.87, 13.9], [-2.07, 1.28, 14.13], [-4.13, 3.43, 14.37], [-12.4, -3.17, 15.08], [-12.4, -0.46, 16.37], [-2.07, 0.77, 17.08], [-4.13, 2.92, 17.32], [-12.4, -2.76, 17.56], [-14.47, -1.53, 18.26], [-2.07, 1.18, 19.56], [-4.13, 2.41, 20.26], [-12.4, -3.27, 20.5], [-14.47, -1.13, 20.74], [-4.13, 0.11, 21.45], [-4.13, 2.81, 22.74], [-12.4, -3.78, 23.43], [-14.45, -1.58, 23.72], [-4.14, 0.48, 23.84], [-2.14, 1.7, 24.64], [-12.4, -3.01, 25.76], [-14.47, -2.24, 26.82], [-4.41, -0.8, 28.5], [-2.19, 1.74, 27.08], [-4.17, 3.14, 26.84], [-10.34, -5.39, 7.36], [-8.27, -4.12, 7.48], [-10.34, -2.01, 7.8], [-10.34, -7.73, 7.93], [-14.47, 1.23, 8.83], [-8.27, -3.77, 9.98], [-10.34, -2.52, 10.71], [-8.27, -0.36, 10.95], [-8.27, -6.04, 11.23], [-10.33, -4.8, 11.9], [-10.33, -2.1, 13.19], [-8.27, -0.87, 13.9], [-14.47, 1.28, 14.13], [-10.33, -4.4, 14.37], [-8.27, -3.17, 15.08], [-8.27, -0.46, 16.37], [-14.47, 0.77, 17.08], [-10.33, -4.91, 17.32], [-8.27, -2.76, 17.56], [-10.33, -1.53, 18.26], [-14.47, 1.18, 19.56], [-10.33, -5.42, 20.26], [-8.27, -3.27, 20.5], [-10.33, -1.13, 20.74], [-10.33, -7.72, 21.45], [-10.33, -5.02, 22.74], [-8.27, -3.79, 23.41], [-10.3, -1.6, 23.76], [-10.36, -7.32, 23.94], [-8.32, -6.1, 24.5], [-8.29, -3.42, 25.86], [-10.25, -2.23, 26.73], [-6.36, 7.47, 28.27], [-8.3, -5.84, 27.17], [-10.79, -4.5, 27.36], [-12.56, 2.88, 48.64], [-9.73, 4.51, 47.91], [-8.67, 3.23, 48.41], [-11.33, 3.79, 48.09], [-3.3, -1.78, 48.28], [-1.61, 1.27, 48.11], [-4.38, 0.66, 47.82], [-3.19, 1.72, 47.48], [-5.87, 0.78, 47.0], [-11.53, 3.71, 46.29], [-3.93, -0.9, 47.04], [-5.61, -0.78, 46.32], [-10.03, 4.43, 46.11], [-3.14, 2.07, 45.79], [-5.95, 2.06, 45.81], [-7.39, 4.55, 45.77], [-2.79, -0.69, 45.66], [-6.76, -1.57, 45.34], [-8.78, 3.68, 45.25], [-3.07, 0.73, 44.71], [-5.9, 1.78, 44.12], [-1.71, 0.83, 43.68], [-4.46, 0.88, 43.69], [-6.41, -1.78, 43.61], [-8.76, 3.8, 43.55], [-11.48, 3.28, 43.22], [-6.58, -3.39, 42.96], [-6.88, -0.44, 42.6], [-9.98, 3.47, 42.37], [-4.17, 0.53, 42.02], [-2.87, -0.63, 41.75], [-5.66, -0.12, 41.43], [-4.0, 2.13, 41.36], [-7.57, 4.82, 41.27], [-4.12, -3.08, 41.26], [-2.81, -2.1, 40.83], [-5.5, -3.16, 40.24], [-5.79, -0.18, 39.7], [-9.87, 2.33, 39.68], [-11.41, 3.15, 39.44], [-4.42, 0.67, 39.13], [-2.86, -1.82, 39.12], [-5.61, -1.82, 39.11], [-1.66, 0.67, 39.1], [-8.66, 3.15, 38.78], [-12.62, 2.32, 38.54], [-3.04, -0.18, 38.53], [-8.95, 4.68, 37.99], [-5.57, -2.11, 37.41], [-7.57, 4.74, 36.97], [-4.13, -3.01, 36.96], [-12.27, 2.13, 36.86], [-2.91, -0.12, 36.8], [-5.62, -0.63, 36.48], [-6.92, 0.53, 36.21], [-6.53, -4.36, 35.85], [-4.12, -0.44, 35.63], [-10.02, 4.45, 35.27], [-8.72, 3.29, 35.01], [-5.33, -4.01, 34.68], [-3.7, -1.77, 34.58], [-1.71, 0.89, 34.53], [-4.46, 0.83, 34.55], [-3.14, 1.79, 34.1], [-5.83, 0.75, 33.53], [-11.57, 3.71, 32.97], [-4.01, -1.58, 32.87], [-5.55, -0.69, 32.58], [-10.19, 4.56, 32.42], [-8.71, 2.08, 32.44], [-11.43, 2.08, 32.45], [-7.32, 4.43, 32.07], [-2.89, -0.78, 31.85], [-6.72, -0.92, 31.31], [-8.84, 3.7, 31.84], [-3.08, 0.82, 31.21], [-5.88, 1.74, 30.75], [-1.55, 0.64, 30.42], [-4.36, 1.16, 30.07], [-6.19, -1.77, 29.92], [-8.63, 3.7, 30.08], [-11.41, 3.23, 29.83], [-6.34, -3.39, 30.3], [-9.79, 2.76, 29.25], [-11.87, -4.95, 48.64], [-9.04, -3.32, 47.91], [-7.98, -4.6, 48.41], [-10.64, -4.04, 48.09], [-8.81, -1.78, 48.28], [-7.12, 1.27, 48.11], [-9.89, 0.66, 47.82], [-8.7, 1.72, 47.48], [-11.38, 0.78, 47.0], [-10.84, -4.12, 46.29], [-9.45, -0.9, 47.04], [-11.12, -0.78, 46.32], [-9.34, -3.4, 46.11], [-8.65, 2.07, 45.79], [-11.46, 2.06, 45.81], [-6.7, -3.28, 45.77], [-8.3, -0.69, 45.66], [-12.27, -1.57, 45.34], [-8.09, -4.15, 45.25], [-8.58, 0.73, 44.71], [-11.41, 1.78, 44.12], [-7.22, 0.83, 43.68], [-9.97, 0.88, 43.69], [-11.92, -1.78, 43.61], [-8.07, -4.03, 43.55], [-10.79, -4.55, 43.22], [-12.09, -3.39, 42.96], [-12.39, -0.44, 42.6], [-9.29, -4.36, 42.37], [-9.68, 0.53, 42.02], [-8.38, -0.63, 41.75], [-11.17, -0.12, 41.43], [-9.51, 2.13, 41.36], [-6.88, -3.01, 41.27], [-9.63, -3.08, 41.26], [-8.32, -2.1, 40.83], [-11.01, -3.16, 40.24], [-11.31, -0.18, 39.7], [-9.18, -5.5, 39.68], [-10.72, -4.68, 39.44], [-9.93, 0.67, 39.13], [-8.38, -1.82, 39.12], [-11.12, -1.82, 39.11], [-7.17, 0.67, 39.1], [-7.97, -4.68, 38.78], [-11.94, -5.51, 38.54], [-8.55, -0.18, 38.53], [-8.26, -3.15, 37.99], [-11.08, -2.11, 37.41], [-6.88, -3.08, 36.97], [-9.64, -3.01, 36.96], [-11.58, -5.7, 36.86], [-8.42, -0.12, 36.8], [-11.14, -0.63, 36.48], [-12.43, 0.53, 36.21], [-12.04, -4.36, 35.85], [-9.63, -0.44, 35.63], [-9.33, -3.38, 35.27], [-8.04, -4.54, 35.01], [-10.84, -4.01, 34.68], [-9.21, -1.77, 34.59], [-7.22, 0.88, 34.53], [-9.98, 0.83, 34.54], [-8.66, 1.8, 34.12], [-11.35, 0.75, 33.52], [-10.89, -4.12, 32.97], [-9.54, -1.58, 32.88], [-11.08, -0.69, 32.57], [-9.5, -3.26, 32.44], [-8.01, -5.75, 32.41], [-10.72, -5.74, 32.44], [-6.62, -3.35, 32.09], [-8.39, -0.77, 31.9], [-12.25, -0.96, 31.28], [-8.14, -4.11, 31.87], [-8.63, 0.82, 31.26], [-11.41, 1.75, 30.77], [-7.12, 0.65, 30.43], [-9.88, 1.21, 30.15], [-11.75, -1.82, 29.92], [-7.94, -4.06, 30.13], [-10.65, -4.6, 29.79], [-11.85, -3.43, 30.27], [-8.98, -5.06, 29.27], [-7.05, 2.88, 48.64], [-4.22, 4.51, 47.91], [-3.16, 3.23, 48.41], [-5.82, 3.79, 48.09], [-14.32, -1.78, 48.28], [-12.63, 1.27, 48.11], [-15.4, 0.66, 47.82], [-14.22, 1.72, 47.48], [-10.69, -7.05, 47.0], [-6.02, 3.71, 46.29], [-14.96, -0.9, 47.04], [-6.3, 7.05, 46.32], [-4.52, 4.43, 46.11], [-7.97, -5.76, 45.79], [-10.77, -5.76, 45.81], [-12.22, -3.28, 45.77], [-13.82, -0.69, 45.66], [-7.45, 6.25, 45.34], [-3.27, 3.68, 45.25], [-14.09, 0.73, 44.71], [-10.72, -6.05, 44.12], [-12.73, 0.83, 43.68], [-9.28, -6.94, 43.69], [-7.1, 6.05, 43.61], [-3.25, 3.8, 43.55], [-5.97, 3.28, 43.22], [-7.27, 4.44, 42.96], [-1.36, -0.44, 42.6], [-4.47, 3.47, 42.37], [-15.19, 0.53, 42.02], [-13.89, -0.63, 41.75], [-6.35, 7.71, 41.43], [-8.82, -5.69, 41.36], [-12.39, -3.01, 41.27], [-4.81, 4.75, 41.26], [-13.83, -2.1, 40.83], [-6.19, 4.67, 40.24], [-0.28, -0.18, 39.7], [-4.36, 2.33, 39.68], [-5.9, 3.15, 39.44], [-15.44, 0.67, 39.13], [-13.89, -1.82, 39.12], [-6.3, 6.01, 39.11], [-12.68, 0.67, 39.1], [-3.14, 3.15, 38.78], [-7.11, 2.32, 38.54], [-14.06, -0.18, 38.53], [-13.77, -3.15, 37.99], [-6.26, 5.72, 37.41], [-12.39, -3.08, 36.97], [-4.82, 4.82, 36.96], [-6.75, 2.13, 36.86], [-13.93, -0.12, 36.8], [-6.31, 7.2, 36.48], [-1.41, 0.53, 36.21], [-7.22, 3.47, 35.85], [-15.14, -0.44, 35.63], [-4.51, 4.45, 35.27], [-3.21, 3.29, 35.01], [-6.02, 3.81, 34.68], [-14.72, -1.77, 34.59], [-12.74, 0.88, 34.53], [-9.29, -6.99, 34.55], [-7.97, -6.03, 34.1], [-10.65, -7.08, 33.52], [-6.06, 3.7, 32.96], [-15.05, -1.59, 32.88], [-6.25, 7.13, 32.58], [-4.67, 4.56, 32.44], [-3.19, 2.06, 32.41], [-5.9, 2.06, 32.44], [-12.13, -3.39, 32.07], [-13.9, -0.77, 31.92], [-7.4, 6.89, 31.27], [-3.32, 3.69, 31.85], [-14.14, 0.8, 31.23], [-10.7, -6.06, 30.76], [-12.61, 0.64, 30.41], [-9.19, -6.63, 30.12], [-6.82, 6.01, 29.95], [-3.09, 3.65, 30.11], [-5.82, 3.23, 29.9], [-7.01, 4.4, 30.28], [-4.25, 2.8, 29.21]], "relaxed_positions_A": [[-12.4, 2.44, 7.36], [-10.34, 3.7, 7.48], [-6.21, -2.01, 7.8], [-12.41, 0.1, 7.93], [-10.34, 1.23, 8.83], [-10.33, 4.06, 9.98], [-6.2, -2.52, 10.71], [-4.14, -0.36, 10.95], [-10.34, 1.79, 11.23], [-12.4, 3.03, 11.9], [-6.2, -2.1, 13.19], [-4.13, -0.87, 13.9], [-10.33, 1.28, 14.13], [-6.2, -4.4, 14.37], [-10.33, 4.66, 15.08], [-4.13, -0.46, 16.37], [-10.33, 0.77, 17.08], [-12.4, 2.92, 17.32], [-4.13, -2.76, 17.56], [-6.2, -1.53, 18.26], [-10.33, 1.18, 19.56], [-12.4, 2.41, 20.26], [-10.33, 4.56, 20.5], [-6.2, -1.13, 20.74], [-12.4, 0.11, 21.45], [-12.4, 2.81, 22.74], [-10.33, 4.05, 23.4], [-6.2, -1.61, 23.72], [-12.4, 0.54, 24.02], [-10.29, 1.74, 24.41], [-10.29, 4.54, 25.79], [-6.19, -2.34, 26.63], [-12.2, -0.42, 28.15], [-10.12, 1.9, 27.09], [-12.29, 3.14, 27.27], [-8.27, 2.44, 7.36], [-6.21, 3.7, 7.48], [-8.28, 5.82, 7.8], [-8.28, 0.1, 7.93], [-6.21, 1.23, 8.83], [-6.2, 4.06, 9.98], [-8.27, 5.31, 10.71], [-6.2, 7.47, 10.95], [-6.2, 1.79, 11.23], [-8.27, 3.03, 11.9], [-8.27, 5.73, 13.19], [-6.2, 6.96, 13.9], [-6.2, 1.28, 14.13], [-8.27, 3.43, 14.37], [-6.2, 4.66, 15.08], [-6.2, 7.37, 16.37], [-6.2, 0.77, 17.08], [-8.27, 2.92, 17.32], [-6.2, 5.07, 17.56], [-2.07, -1.53, 18.26], [-6.2, 1.18, 19.56], [-8.27, 2.41, 20.26], [-6.2, 4.56, 20.5], [-2.07, -1.13, 20.74], [-8.27, 0.11, 21.45], [-8.27, 2.81, 22.74], [-6.2, 4.05, 23.46], [-2.1, -1.58, 23.7], [-8.24, 0.51, 23.93], [-6.14, 1.7, 24.58], [-6.19, 4.99, 25.73], [-8.3, 5.57, 26.78], [-7.91, -0.62, 28.33], [-6.08, 1.65, 27.05], [-7.91, 3.19, 27.01], [-4.14, 2.44, 7.36], [-12.41, -4.12, 7.48], [-14.48, -2.01, 7.8], [-4.14, 0.1, 7.93], [-2.07, 1.23, 8.83], [-12.4, -3.77, 9.98], [-14.47, -2.52, 10.71], [-12.4, -0.36, 10.95], [-2.07, 1.79, 11.23], [-4.13, 3.03, 11.9], [-14.47, -2.1, 13.19], [-12.4, -0.87, 13.9], [-2.07, 1.28, 14.13], [-4.13, 3.43, 14.37], [-12.4, -3.17, 15.08], [-12.4, -0.46, 16.37], [-2.07, 0.77, 17.08], [-4.13, 2.92, 17.32], [-12.4, -2.76, 17.56], [-14.47, -1.53, 18.26], [-2.07, 1.18, 19.56], [-4.13, 2.41, 20.26], [-12.4, -3.27, 20.5], [-14.47, -1.13, 20.74], [-4.13, 0.11, 21.45], [-4.13, 2.81, 22.74], [-12.4, -3.78, 23.46], [-14.46, -1.56, 23.68], [-4.14, 0.48, 23.86], [-2.15, 1.71, 24.62], [-12.39, -2.92, 25.75], [-14.47, -2.22, 26.84], [-4.4, -0.74, 28.41], [-2.23, 1.69, 27.13], [-4.14, 3.17, 26.85], [-10.34, -5.39, 7.36], [-8.27, -4.12, 7.48], [-10.34, -2.01, 7.8], [-10.34, -7.73, 7.93], [-14.47, 1.23, 8.83], [-8.27, -3.77, 9.98], [-10.34, -2.52, 10.71], [-8.27, -0.36, 10.95], [-8.27, -6.04, 11.23], [-10.33, -4.8, 11.9], [-10.33, -2.1, 13.19], [-8.27, -0.87, 13.9], [-14.47, 1.28, 14.13], [-10.33, -4.4, 14.37], [-8.27, -3.17, 15.08], [-8.27, -0.46, 16.37], [-14.47, 0.77, 17.08], [-10.33, -4.91, 17.32], [-8.27, -2.76, 17.56], [-10.33, -1.53, 18.26], [-14.47, 1.18, 19.56], [-10.33, -5.42, 20.26], [-8.27, -3.27, 20.5], [-10.33, -1.13, 20.74], [-10.33, -7.72, 21.45], [-10.33, -5.02, 22.74], [-8.27, -3.79, 23.42], [-10.29, -1.59, 23.73], [-10.37, -7.3, 23.96], [-8.31, -6.09, 24.48], [-8.28, -3.41, 25.85], [-10.25, -2.25, 26.76], [-6.36, 7.45, 28.26], [-8.3, -5.87, 27.19], [-10.76, -4.58, 27.21], [-12.57, 2.88, 48.66], [-9.74, 4.51, 47.93], [-8.68, 3.23, 48.43], [-11.34, 3.79, 48.12], [-3.31, -1.78, 48.31], [-1.62, 1.27, 48.13], [-4.39, 0.66, 47.84], [-3.21, 1.72, 47.5], [-5.88, 0.78, 47.02], [-11.54, 3.71, 46.31], [-3.95, -0.9, 47.06], [-5.62, -0.78, 46.34], [-10.04, 4.43, 46.14], [-3.16, 2.06, 45.81], [-5.96, 2.06, 45.83], [-7.41, 4.55, 45.79], [-2.81, -0.69, 45.68], [-6.77, -1.58, 45.36], [-8.8, 3.68, 45.27], [-3.08, 0.73, 44.74], [-5.91, 1.78, 44.14], [-1.72, 0.83, 43.7], [-4.47, 0.88, 43.72], [-6.42, -1.78, 43.63], [-8.77, 3.79, 43.57], [-11.49, 3.28, 43.25], [-6.59, -3.39, 42.98], [-6.89, -0.45, 42.62], [-9.99, 3.47, 42.4], [-4.18, 0.53, 42.04], [-2.88, -0.63, 41.77], [-5.67, -0.12, 41.45], [-4.01, 2.13, 41.38], [-7.58, 4.82, 41.29], [-4.13, -3.08, 41.28], [-2.82, -2.11, 40.85], [-5.52, -3.16, 40.26], [-5.81, -0.19, 39.72], [-9.88, 2.32, 39.7], [-11.43, 3.14, 39.46], [-4.43, 0.67, 39.15], [-2.88, -1.82, 39.14], [-5.62, -1.82, 39.14], [-1.67, 0.67, 39.12], [-8.67, 3.15, 38.81], [-12.64, 2.32, 38.57], [-3.05, -0.18, 38.55], [-8.96, 4.68, 38.02], [-5.58, -2.11, 37.43], [-7.58, 4.74, 36.99], [-4.14, -3.01, 36.98], [-12.28, 2.13, 36.89], [-2.92, -0.12, 36.82], [-5.64, -0.63, 36.5], [-6.94, 0.53, 36.23], [-6.55, -4.36, 35.88], [-4.13, -0.45, 35.65], [-10.04, 4.44, 35.29], [-8.74, 3.29, 35.03], [-5.34, -4.02, 34.7], [-3.72, -1.77, 34.6], [-1.72, 0.88, 34.55], [-4.47, 0.83, 34.57], [-3.15, 1.79, 34.12], [-5.84, 0.75, 33.54], [-11.58, 3.71, 32.98], [-4.02, -1.58, 32.89], [-5.55, -0.69, 32.59], [-10.19, 4.56, 32.44], [-8.72, 2.08, 32.45], [-11.44, 2.08, 32.47], [-7.33, 4.43, 32.08], [-2.89, -0.78, 31.88], [-6.73, -0.93, 31.31], [-8.84, 3.7, 31.85], [-3.09, 0.82, 31.22], [-5.88, 1.74, 30.75], [-1.55, 0.63, 30.43], [-4.36, 1.16, 30.07], [-6.19, -1.77, 29.91], [-8.64, 3.69, 30.09], [-11.41, 3.22, 29.86], [-6.35, -3.4, 30.3], [-9.8, 2.76, 29.26], [-11.88, -4.95, 48.66], [-9.05, -3.32, 47.93], [-7.99, -4.6, 48.43], [-10.66, -4.04, 48.12], [-8.82, -1.78, 48.31], [-7.13, 1.27, 48.13], [-9.91, 0.66, 47.84], [-8.72, 1.72, 47.5], [-11.39, 0.78, 47.02], [-10.85, -4.12, 46.31], [-9.46, -0.9, 47.06], [-11.14, -0.78, 46.34], [-9.35, -3.4, 46.14], [-8.67, 2.06, 45.81], [-11.47, 2.06, 45.83], [-6.72, -3.28, 45.79], [-8.32, -0.69, 45.68], [-12.28, -1.58, 45.36], [-8.11, -4.15, 45.27], [-8.6, 0.73, 44.74], [-11.42, 1.78, 44.14], [-7.23, 0.83, 43.7], [-9.98, 0.88, 43.72], [-11.93, -1.78, 43.63], [-8.09, -4.03, 43.57], [-10.8, -4.55, 43.25], [-12.1, -3.39, 42.98], [-12.4, -0.45, 42.62], [-9.3, -4.36, 42.4], [-9.69, 0.53, 42.04], [-8.39, -0.63, 41.77], [-11.18, -0.12, 41.45], [-9.52, 2.13, 41.38], [-6.89, -3.01, 41.29], [-9.64, -3.08, 41.28], [-8.33, -2.11, 40.85], [-11.03, -3.16, 40.26], [-11.32, -0.19, 39.72], [-9.19, -5.51, 39.7], [-10.74, -4.69, 39.46], [-9.94, 0.67, 39.15], [-8.39, -1.82, 39.14], [-11.13, -1.82, 39.14], [-7.19, 0.67, 39.12], [-7.98, -4.68, 38.81], [-11.95, -5.51, 38.57], [-8.56, -0.18, 38.55], [-8.28, -3.15, 38.02], [-11.09, -2.11, 37.43], [-6.89, -3.09, 36.99], [-9.65, -3.01, 36.98], [-11.59, -5.7, 36.89], [-8.43, -0.12, 36.82], [-11.15, -0.63, 36.5], [-12.45, 0.53, 36.23], [-12.06, -4.36, 35.88], [-9.65, -0.45, 35.65], [-9.35, -3.39, 35.29], [-8.05, -4.54, 35.03], [-10.85, -4.02, 34.7], [-9.23, -1.77, 34.61], [-7.23, 0.88, 34.55], [-9.99, 0.83, 34.56], [-8.66, 1.79, 34.13], [-11.36, 0.74, 33.54], [-10.9, -4.12, 32.98], [-9.55, -1.58, 32.9], [-11.07, -0.69, 32.58], [-9.5, -3.26, 32.46], [-8.02, -5.75, 32.43], [-10.73, -5.75, 32.46], [-6.63, -3.35, 32.09], [-8.39, -0.77, 31.93], [-12.26, -0.97, 31.29], [-8.15, -4.11, 31.88], [-8.64, 0.82, 31.27], [-11.42, 1.74, 30.79], [-7.13, 0.64, 30.44], [-9.89, 1.2, 30.16], [-11.75, -1.82, 29.92], [-7.95, -4.07, 30.14], [-10.65, -4.61, 29.81], [-11.86, -3.44, 30.26], [-9.0, -5.06, 29.27], [-7.06, 2.88, 48.66], [-4.23, 4.51, 47.93], [-3.17, 3.23, 48.43], [-5.83, 3.79, 48.12], [-14.33, -1.78, 48.31], [-12.65, 1.27, 48.13], [-15.42, 0.66, 47.84], [-14.23, 1.72, 47.5], [-10.7, -7.05, 47.02], [-6.03, 3.71, 46.31], [-14.97, -0.9, 47.06], [-6.31, 7.05, 46.34], [-4.53, 4.43, 46.14], [-7.98, -5.77, 45.81], [-10.79, -5.77, 45.83], [-12.23, -3.28, 45.79], [-13.83, -0.69, 45.68], [-7.46, 6.25, 45.36], [-3.28, 3.68, 45.27], [-14.11, 0.73, 44.74], [-10.73, -6.05, 44.14], [-12.74, 0.83, 43.7], [-9.29, -6.95, 43.72], [-7.11, 6.05, 43.63], [-3.26, 3.79, 43.57], [-5.98, 3.28, 43.25], [-7.28, 4.44, 42.98], [-1.38, -0.45, 42.62], [-4.48, 3.47, 42.4], [-15.2, 0.53, 42.04], [-13.9, -0.63, 41.77], [-6.36, 7.71, 41.45], [-8.84, -5.7, 41.38], [-12.4, -3.01, 41.29], [-4.82, 4.75, 41.28], [-13.84, -2.11, 40.85], [-6.2, 4.67, 40.26], [-0.3, -0.19, 39.72], [-4.37, 2.32, 39.7], [-5.91, 3.14, 39.46], [-15.45, 0.67, 39.15], [-13.9, -1.82, 39.14], [-6.31, 6.01, 39.14], [-12.7, 0.67, 39.12], [-3.16, 3.15, 38.81], [-7.13, 2.32, 38.57], [-14.07, -0.18, 38.55], [-13.79, -3.15, 38.02], [-6.27, 5.72, 37.43], [-12.4, -3.09, 36.99], [-4.83, 4.82, 36.98], [-6.77, 2.13, 36.89], [-13.94, -0.12, 36.82], [-6.33, 7.2, 36.5], [-1.42, 0.53, 36.23], [-7.23, 3.47, 35.88], [-15.16, -0.45, 35.65], [-4.52, 4.44, 35.29], [-3.23, 3.29, 35.03], [-6.03, 3.8, 34.69], [-14.74, -1.77, 34.61], [-12.74, 0.88, 34.55], [-9.29, -7.0, 34.56], [-7.98, -6.04, 34.12], [-10.66, -7.09, 33.53], [-6.07, 3.69, 32.97], [-15.06, -1.59, 32.9], [-6.25, 7.13, 32.59], [-4.67, 4.55, 32.46], [-3.2, 2.06, 32.43], [-5.91, 2.06, 32.45], [-12.14, -3.39, 32.07], [-13.9, -0.77, 31.94], [-7.41, 6.88, 31.28], [-3.33, 3.69, 31.85], [-14.14, 0.8, 31.24], [-10.71, -6.06, 30.78], [-12.62, 0.63, 30.42], [-9.2, -6.64, 30.13], [-6.82, 6.0, 29.96], [-3.1, 3.65, 30.12], [-5.83, 3.22, 29.91], [-7.02, 4.39, 30.28], [-4.26, 2.79, 29.21]], "largest_force_eV_per_A": 0.075}, "notes_on_the_results": {"warnings": ["The slab of Si₃N₄ carries a field, by which its levels are put 0.17 eV lower at the interface than in its middle. The values are less sure for that.", "Alone, the slab of Si₃N₄ has states deep in its gap, as a face that isn't fully reconstructed does. Its bare levels, the dipole and the work may therefore be far from a real surface's, and so may the line-up where the crystals hardly bond.", "The joined cell has rearranged, moving an atom of Ca in CaZn₂As₂ by 1.7 Å, and another search could end elsewhere."]}, "run_times": ["structure search with the learned potential PET-MAD and D3 (392 atoms): 2,120 s on 16 vCPUs (AMD EPYC).", "r²SCAN+rVV10 potentials and edges of a bulk crystal in our DFT code, 2 runs (5 to 28 atoms): 8 s each on 16 vCPUs (AMD EPYC, Intel Xeon).", "HSE06 band edges of a bulk crystal in our DFT code, 2 runs (5 to 28 atoms): 12 s each on 16 vCPUs (AMD EPYC, Intel Xeon).", "r²SCAN+rVV10 relaxation of a slab in our DFT code, 5 runs (140 to 392 atoms): 197 to 2,587 s each on 16 vCPUs (AMD EPYC, Intel Xeon).", "r²SCAN+rVV10 single point of a slab in our DFT code, 5 runs (140 to 392 atoms): 93 to 782 s each on 16 vCPUs (AMD EPYC, Intel Xeon)."]}